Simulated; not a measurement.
{"film": "amorphous InGaZnO₄ (cooled at 270 K/ps)", "defect": "one F in place of an O", "method": "Plane-wave PAW DFT in our DFT code, at the one k-point (¼, ¼, ¼) and at the film's own fixed lattice. r²SCAN found the structures, with the middle of a smooth cutoff at 330 eV in the searches and then at 540 eV. HSE06, DD-PBE0 and HISS are single points at those structures, at 510 eV. DD-PBE0 has 1/ε∞ = 0.279 of exact exchange, by the film's calculated ε∞, and HISS is a double range-separated hybrid. An even number of electrons was relaxed without spin, and then tested for a lower magnetic state in r²SCAN, but not in the hybrids. \"HSE06, relaxed\" is no single point, but has each structure converged again in HSE06. At each charge DFT relaxed starting structures about the site. Where a first round of those gave a form of the wanted sort, with an even number of electrons, a learned potential proposed more. The lowest form of that sort was taken, which needn't be the lowest in the cell. Where hops were searched, it then settled, step by step, into any lower minimum that it reaches with its charge kept, either over less than 0.2 eV or, if that minimum is no hop away, by a way no higher than its lowest hop. The film wasn't annealed about it. At +1 it's the ion F⁻ at the chosen O's site, or within 2.5 Å of it. At −1, r²SCAN searched for a form that traps two further electrons on metals, of which one lies within 4.2 Å of that site or of the ion. Where there is none, or the level (+1/−1) lies over the conduction edge, it's a shallow donor as far as this search shows, and any such trap is at most metastable. Its starts had the ion at or beside its site, so that form and level are for an ion that has had no time to diffuse away. Parting into a neutral vacancy and a distant ion is often lower, and is estimated apart, where both were calculated. That adds the vacancy's formation energy to that of the added ion that is its cell's lowest in r²SCAN, with no interaction or barrier. Charge 0 wasn't searched, since all three traps of one electron that we tested gave it to the band in a larger cell. A hop moves the defect by over 1.5 Å, or changes which anions are bonded to each other. It keeps its charge all the way, and in r²SCAN has a barrier back of at least 0.15 eV. Ways on which the charge leaves for a band weren't aimed at, and don't count. A move of under 2.5 Å counts only if the ion both loses a metal and gains one. Changing places with an O was hardly searched. A hop may only cross the void that it's in, and leaving that can take several times as much, so the lowest doesn't show how mobile it is. Its hops were aimed at places between the film's atoms. Most leave its own site vacant, though an O may move in. Those by way of a second vacancy, which may be far lower, weren't searched. A hop's barrier is r²SCAN's highest saddle over the start, with no zero-point energy or correction for images. Where it has several, those within 0.1 eV of that one were tested too, and some lower ones, as where its prefactor is large. Its rate adds the waiting time over any of them that lengthens the wait by a quarter or more in some method. An untested one may still be the slowest. A rate is along that one way, and counts no time in any minimum but the start. A hop's end may fall further. A single hop may be undone, so these aren't the activation energies of diffusion. Rates are from harmonic transition-state theory with quantum modes and no thermal expansion, times Skodje and Truhlar's tunnelling factor for a parabolic barrier. A prefactor is one saddle's rate divided by exp(−barrier/kT), so it includes the zero-point energy, which the barrier leaves out. Every method's rate has r²SCAN's prefactor, in which any other mode within 15 cm⁻¹ of zero counts as 15. A hop is a site's lowest of its sort in r²SCAN, even where the defect would sooner ionise. A site has no value where none of that sort was converged, and may have none where its search suggests a lower one, so those that have one needn't be typical. Nor has it one in a method in which the hop is shallow, with a filled level at its start or a counted saddle over the conduction edge or within 0.3 eV of it. Of a site's hops that end with the same sort of bonds among anions, only the lowest counts, and none does where a lower way was left unjoined. Two sites that lead to one form and hop count once. Each quantity is over the sites that have it in all the methods shown, if there are at least four, and a method that lacks over a fifth of its sites isn't shown. Any groups are by the metals about the defect's anion at the start.", "film's_making": "The film is modelled by 8 cubic, periodic and stoichiometric cells of 168 atoms, with no surface and no hydrogen of their own. A learned potential cooled each from a melt, at 270 K/ps from 1,900 to 700 K, at no pressure. r²SCAN relaxed the cells to zero pressure, though a cube keeps a shear stress of about 1 GPa, and aged them: it put a vacancy (neutral, and +2) or a proton at each O, or a hydride beside each metal atom, relaxed, undid that and relaxed again, and kept any form that was over 0.04 eV lower with no O–O or metal–metal bond. A wider search can still find lower ones. A sputtered or ALD film isn't made so, and its structure may differ.", "known_errors": {"hops": "At 14 sites of seven such defects in two compositions, r²SCAN's search was repeated with about twice the starts and paths. Two, of F and Cl in an O's place, found lower starts and hadn't ended. Of the others' 14 lowest barriers, eight stayed within 0.05 eV, and six fell, by 3 to 23%, so a lower hop is often missed. Converged again in cells four times as large, in r²SCAN at the lower cutoff, 13 barriers moved by 0.06 eV (root mean square; 4% of their mean), and one of them by about 20%. Another, which moves 26 atoms, didn't converge there. At the same structures, 94 r²SCAN barriers, none of them O₂'s, differed in VASP by 0.05 eV (root mean square; 4% of their mean), and the oxide ion's by 9%. Against the RPA at the same structures, 131 barriers of F, Cl, N₂ and the oxide ion differed by 8% in r²SCAN, 4% in HSE06, 5% in DD-PBE0 and 14% in HISS (root mean squares, over their mean of 1.3 eV). These defects' prefactors weren't tested, and nor was the harmonic approximation."}, "lab_check": {"hops": "We know of no measured barrier or rate that is surely this defect's, so these values are unchecked."}, "density_g/cm³": 5.75, "sites": "16 in 8 cells, each an O that was chosen at random, apart from its cell's others", "of_which_are_in_a_lower_form_of_their_cell,_to_which_the_defect_led,_and_needn't_be_typical": 3, "sites_at_which_a_hop_was_found,_by_charge": {"+1": 16}, "the barrier of the lowest hop found at charge +1 (F moves to another place), in eV": {"sites": 14, "mean": {"r²SCAN": 1.29, "HSE06": 1.31, "DD-PBE0": 1.33, "HISS": 1.39, "HSE06, relaxed": 1.32}, "standard_deviation": {"r²SCAN": 0.55, "HSE06": 0.58, "DD-PBE0": 0.59, "HISS": 0.65, "HSE06, relaxed": 0.57}, "least": {"r²SCAN": 0.3, "HSE06": 0.23, "DD-PBE0": 0.2, "HISS": 0.06, "HSE06, relaxed": 0.28}, "most": {"r²SCAN": 2.15, "HSE06": 2.16, "DD-PBE0": 2.19, "HISS": 2.32, "HSE06, relaxed": 2.17}, "HSE06's_mean_by_the_metals": {"InGa": "1.13 at 4 sites", "InGaZn": "1.28 at 3 sites"}}, "log10 of the rate per second of the lowest hop found at charge +1 (F moves to another place), at 100 °C": {"sites": 14, "mean": {"r²SCAN": -4.2, "HSE06": -4.6, "DD-PBE0": -4.8, "HISS": -5.7, "HSE06, relaxed": -4.6}, "standard_deviation": {"r²SCAN": 7.3, "HSE06": 7.5, "DD-PBE0": 7.6, "HISS": 8.3, "HSE06, relaxed": 7.4}, "note": "At 1 of the 16 sites the hop is too fast for the theory in some method, and the mean takes its formula's rate all the same, up to kT/h."}, "log10 of the rate per second of the lowest hop found at charge +1 (F moves to another place), at 250 °C": {"sites": 14, "mean": {"r²SCAN": 0.8, "HSE06": 0.5, "DD-PBE0": 0.3, "HISS": -0.3, "HSE06, relaxed": 0.5}, "standard_deviation": {"r²SCAN": 5.2, "HSE06": 5.3, "DD-PBE0": 5.4, "HISS": 5.9, "HSE06, relaxed": 5.2}, "note": "At 1 of the 16 sites the hop is too fast for the theory in some method, and the mean takes its formula's rate all the same, up to kT/h."}, "log10 of the rate per second of the lowest hop found at charge +1 (F moves to another place), at 400 °C": {"sites": 14, "mean": {"r²SCAN": 3.6, "HSE06": 3.3, "DD-PBE0": 3.2, "HISS": 2.7, "HSE06, relaxed": 3.3}, "standard_deviation": {"r²SCAN": 4.0, "HSE06": 4.1, "DD-PBE0": 4.2, "HISS": 4.5, "HSE06, relaxed": 4.1}, "note": "At 1 of the 16 sites the hop is too fast for the theory in some method, and the mean takes its formula's rate all the same, up to kT/h."}}